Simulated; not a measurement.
{"series": "Pairs of Ta on a site of Hf with a defect on a site of O in polar orthorhombic HfO2, at the charge -1", "what_changes": "the partner", "about": "These values are gathered from the members' own records, and the series may have further members that aren't given here. A pair of members is compared in the methods that have both. The methods disagree on it if two put it in opposite orders, each by more than any stated margin, and it's otherwise too close to tell if one is within that margin. Signs are counted likewise. A percentage is null where the mean size is within the margin. Agreement between methods doesn't show that they're right.", "quantities": [{"quantity": "the relaxation volume with the Fermi level tied to the valence band's edge, in Å³", "methods_and_checks": ["Plane-wave PAW DFT, from supercells' stresses, with each method on its own lattice. Against measurements, and as a share of their mean size, HSE06 missed the volumes of 12 dopants in Si, Ge, GaAs and diamond by 20% on average, the pressure shifts of 16 levels in Si, Ge, GaAs and InP by 19%, and the traceless dipoles of 6 defects in Si and diamond by 26%, with every clear sign right. Most of those levels' shifts are largely the band's own. No other host was checked, and so no oxide or nitride."], "members": [{"member": "C on a site of O", "HSE06": 3.0, "DD-r²SCAN": 3.3, "r²SCAN": 3.3}, {"member": "N on a site of O", "HSE06": 1.4, "DD-r²SCAN": 1.9, "r²SCAN": 1.8}], "agreement": {"margin": 0.7, "all methods": {"on_each_member's_sign": {"agree": 2, "disagree": 0}, "on_each_pair's_order": {"agree": 1, "disagree": 0}}, "DD-r²SCAN against HSE06": {"on_each_member's_sign": {"agree": 2, "disagree": 0}, "on_each_pair's_order": {"agree": 1, "disagree": 0}, "mean_difference": 0.4, "mean_absolute_difference_as_percent_of_the_mean_size": 18.2, "mean_absolute_difference_in_changes_between_members_as_percent_of_their_mean_size": 12.5}, "r²SCAN against HSE06": {"on_each_member's_sign": {"agree": 2, "disagree": 0}, "on_each_pair's_order": {"agree": 1, "disagree": 0}, "mean_difference": 0.35, "mean_absolute_difference_as_percent_of_the_mean_size": 15.9, "mean_absolute_difference_in_changes_between_members_as_percent_of_their_mean_size": 6.3}}}]}